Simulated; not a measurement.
{"formula": "Ca2Si9B36C", "space_group": "Cm", "property": "plasma frequency and Fermi velocity", "method": {"name": "r²SCAN", "program": "The DFT code and BoltzTraP2 26.3.1", "known_error": "In our tests on 28 metals, its plasma frequencies missed the measured ones by 13% in the median and were mostly too high, most of all in the magnets Fe and FeSn, at 1.7 and 2.6 times the measured."}, "notes": ["BoltzTraP2 interpolated the bands from 962 irreducible k-points. The sums over the Fermi surface are at 300 K, without spin–orbit coupling. The plasma frequency is Drude's, unscreened. All electrons are taken to have one mean free path λ, which isn't calculated. Correlations that make electrons heavier are left out."], "caution": "The crystal's structure or ground state is in some doubt; see the notes after the results.", "structure": {"cell": {"a": 12.484, "b": 10.083, "c": 8.013, "beta": 105.21}, "sites": [["Ca", "4b", -0.0003, 0.2507, 0.0001], ["Si", "2a", 0.0123, 0, 0.8413], ["Si", "2a", 0.1797, 0, 0.071], ["Si", "2a", 0.3216, 0, 0.9285], ["Si", "2a", 0.4866, 0, 0.1627], ["Si", "2a", 0.7066, 0, 0.5454], ["Si", "4b", 0.2108, 0.1933, 0.2467], ["Si", "4b", 0.2871, 0.1941, 0.7553], ["B", "2a", 0.6274, 0, 0.0666], ["B", "2a", 0.7433, 0, 0.7999], ["B", "2a", 0.7664, 0, 0.2238], ["B", "2a", 0.8753, 0, 0.9453], ["B", "4b", 0.0096, 0.1518, 0.6739], ["B", "4b", 0.037, 0.084, 0.4781], ["B", "4b", 0.0524, 0.3228, 0.6992], ["B", "4b", 0.0892, 0.2145, 0.375], ["B", "4b", 0.0952, 0.3537, 0.507], ["B", "4b", 0.1289, 0.2002, 0.6075], ["B", "4b", 0.1409, 0.4097, 0.8757], ["B", "4b", 0.2168, 0.3572, 0.0907], ["B", "4b", 0.2844, 0.3552, 0.92], ["B", "4b", 0.3608, 0.4097, 0.1295], ["B", "4b", 0.3676, 0.2062, 0.3942], ["B", "4b", 0.3971, 0.3687, 0.4848], ["B", "4b", 0.4066, 0.2203, 0.6238], ["B", "4b", 0.4458, 0.3252, 0.3002], ["B", "4b", 0.4607, 0.0863, 0.5212], ["B", "4b", 0.4848, 0.1558, 0.324], ["C", "2a", 0.816, 0, 0.4347]], "relaxed_in": "r²SCAN", "starting_structure": "a guess, made by putting other elements into another crystal's structure, and relaxing or resizing it with learned potentials"}, "values": {"plasma_frequency_eV": 1.52, "rms_fermi_velocity_1e5_m_per_s": 1.84, "resistivity_times_mean_free_path_1e-16_ohm_m2": 42.6, "lowest_plasma_frequency_eV": 1.23, "highest_plasma_frequency_eV": 1.76, "resistivity_times_mean_free_path_along_best_axis_1e-16_ohm_m2": 33.5, "resistivity_times_mean_free_path_along_worst_axis_1e-16_ohm_m2": 61.1}, "ground_state": {"method": "r²SCAN", "program": "dft", "energy_above_hull_meV_per_atom": 21, "magnetic_order": "none"}, "notes_on_the_results": {"notes": ["The plasma frequency is 1.76 eV along b, 1.51 at 9° from a and 1.23 at 9° from the normal to the ab plane, with a root mean square of 1.52. On their own k-mesh, these sums have 0.26 states per eV and atom at the Fermi level.", "The resistivity times λ is 33.5 × 10⁻¹⁶ Ω m² along b, 41.2 at 5° from a and 61.1 at 5° from the normal to the ab plane, with a harmonic mean of 42.6.", "The remaining notes are on the crystal's structure and ground state.", "The ground state's Fermi level lies about 0.3 eV below a gap of about 2.2 eV, with 2 holes between them for every 48 atoms. A functional without exact exchange, or a high symmetry, can spread out a carrier that the real crystal traps."]}, "run_times": {"this_property": ["r²SCAN single point with band energies, 7 runs (48 atoms, 108 k-points): from 49 s (bands at 55 k-points) to 4.1 min (bands at 962 k-points) on 16 vCPUs (AMD EPYC), summing to 15 min.", "BoltzTraP2, band interpolation and Boltzmann transport, 4 runs (48 atoms, 6 bands): from 3 s (55 irreducible k-points) to 5 s (962 irreducible k-points) on 4 vCPUs (AMD EPYC), summing to 14 s.", "Together these used 4.0 vCPU-hours."]}}